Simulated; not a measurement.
{"material": "P4/mmm K₂PtCl₄(111) on Pmc2₁ ScAlN₂(010) [wurtzite (10-10)]", "family": "junctions of semiconductors and insulators", "design": {"substrate": "ScAlN2", "film": "K2PtCl4", "fit": 1}, "method": "One abrupt interface between two stoichiometric slabs in vacuum, at 0 K, with the film strained to the substrate. Indices are on the axes of each space group's standard setting. Each crystal was relaxed beforehand in r²SCAN+rVV10 in VASP. The learned potential PET-MAD ranked its faces and endings, and with D3 chose the arrangement, and but for magnetic metals and some other magnets set the film's thinning and inner displacements and each slab's far face, which DFT holds as they are. r²SCAN+rVV10 in our DFT code (PAW, 480 eV, dipole correction) relaxed up to 6 Å on each side of the interface, and the same atoms of each slab alone, for up to three pairs of endings. The values are those of the pair with the highest work of separation less the cost of its two cuts, which is the potential's less what the bare slabs gain in DFT. Band edges are those of the unstrained bulk crystals in HSE06, plus any spin–orbit shift from r²SCAN in VASP, lined up by the atoms' potentials in each slab's middle, and followed to the interface along any field there.", "check_against_measurements": {"summary": "The valence offsets were compared with published measurements on 103 pairs, whatever face was measured, and the conduction offsets on 40, many of them derived from measured gaps. They were 0.91 and 0.93 eV off (root mean square). Half of the valence offsets were within 0.38 eV, but 19 missed by over 1 eV, and the worst by 3.9 eV. Sorted afterwards, those with a face that is said to be made neutral by a partly filled plane, or with a warning of a field, did no better than predicting no change, and those with a gap of over 6 eV were about 1.2 eV off. The work and the dipole are unchecked. About a fifth of the library was added after this comparison: most of its magnets, ordered alloys and semimetals, every crystal of over 24 atoms, and those with Pr, Nd or a noble gas.", "properties": {"valence offset": {"bar": "missed, with a mean error in a change of 0.92 eV, against a bar of 0.35 and 1.76 for predicting no change", "least_change_taken_as_resolved": "0.95 eV"}, "conduction offset": {"bar": "missed, with a mean error in a change of 0.70 eV, against a bar of 0.35 and 1.42 for predicting no change", "least_change_taken_as_resolved": "0.95 eV"}}}, "warnings": ["Under this face, ScAlN₂'s ordered cell has planes with unlike shares of Sc and Al, where a random alloy's are alike. So its bare levels and the values belong to this ordering and ending, and needn't be the alloy's.", "ScAlN₂ is a small ordered cell, which stands for a crystal whose mixed atoms are usually disordered. Its gap and band edges may differ from a random one's by a few tenths of an eV.", "Nothing tests how far the two crystals would react in time, or whether this interface could be grown. Other faces, endings or oxygen contents can give very different values."], "caution": "Some of these results are doubtful; see the notes after them.", "substrate": {"formula": "ScAlN2", "space_group": "Pmc2_1", "lattice_lengths_A": [3.322, 5.916, 4.934], "face": "(010)", "cells_in_the_ending": 1, "outer_planes_before_relaxing": "ScN, AlN at 1.0 Å, AlN at 2.8 Å", "on_the_relaxed_bare_face": "each element's outermost atom lies at a depth of 0.0 Å for Sc, 0.0 Å for N and 0.9 Å for Al", "hse06_gap_eV": 4.21, "r2scan_rvv10_gap_without_spin_orbit_coupling_eV": 3.37, "spin_orbit_coupling_included": false, "bare_ionisation_energy_eV": 4.51, "bare_electron_affinity_eV": 0.3}, "film": {"formula": "K2PtCl4", "space_group": "P4/mmm", "lattice_lengths_A": [6.973, 6.973, 4.049], "face": "(111)", "cells_in_the_ending": 1, "outer_planes_before_relaxing": "Cl, K₂PtCl₂ at 1.5 Å, Cl₂ at 3.0 Å (the cut goes through a plane of Cl₂, and leaves it partly filled, with Cl)", "on_the_relaxed_bare_face": "each element's outermost atom lies at a depth of 0.0 Å for Cl, 1.4 Å for Pt and 1.4 Å for K", "note": "The lattice lengths are the unstrained crystal's, and the bare levels the strained film's.", "hse06_gap_eV": 3.07, "r2scan_rvv10_gap_without_spin_orbit_coupling_eV": 2.06, "spin_orbit_coupling_included": true, "bare_ionisation_energy_eV": 6.34, "bare_electron_affinity_eV": 3.27}, "fit": "1 cell of K₂PtCl₄(111) on 4 of ScAlN₂(010), with [01-1] along [20-1], in 65.6 Å² and 170 atoms; the film is strained by +4.1% and +0.1% in the plane and −1.6% along its normal", "values": {"valence_offset_eV": -1.3, "conduction_offset_eV": -2.44, "work_of_separation_J_per_m2": 1.28, "shortest_distance_across_A": 2.06, "interface_dipole_eV": 0.53, "alignment": "staggered (type II), with the lower conduction edge in K₂PtCl₄ and the higher valence edge in ScAlN₂"}, "standard_errors": {}, "definitions": {"valence_offset_eV": "The film's valence edge less the substrate's.", "conduction_offset_eV": "The film's conduction edge less the substrate's.", "work_of_separation_J_per_m2": "The energy to part the interface into two relaxed slabs, with the film still strained.", "shortest_distance_across_A": "The shortest distance between an atom of the substrate and one of the film.", "interface_dipole_eV": "How far joining raises the film's levels against the substrate's, from where a common vacuum level puts them."}, "search": ["the learned potential PET-MAD, with D3's dispersion, relaxed 32 placings, and has a work of separation of 1.40 J/m² for this one", "ScAlN₂ ends, before relaxing and in one cell of its face, in ScN, AlN at 1.0 Å, AlN at 2.8 Å", "K₂PtCl₄ ends, before relaxing and in one cell of its face, in Cl, K₂PtCl₂ at 1.5 Å, Cl₂ at 3.0 Å (the cut goes through a plane of Cl₂, and leaves it partly filled, with Cl)", "ScAlN₂'s indices are on its ordered cell's axes, and its (010) is the (10-10) face of its parent wurtzite"], "other_endings": [], "bonding": "shortest distance across 2.06 Å (Pt–N, the film's atom first); contacts within 1.17 times their covalent radii and 0.7 Å of both atoms' shortest: Pt–N 1.5 per nm² at 2.06 Å, Cl–Sc 7.6 per nm² at 2.59–2.95 Å, K–N 1.5 per nm² at 2.73 Å", "structure": {"cell_A": [[6.643, 4.934, 0.0], [-6.643, 4.934, 0.0], [0.0, 0.0, 56.0]], "symbols": "Sc N Al N N Al N Sc Sc N Al N N Al N Sc Sc N Al N N Al N Sc Sc N Al N N Al N Sc Sc N Al N N Al N Sc Sc N Al N N Al N Sc Sc N Al N N Al N Sc Sc N Al N N Al N Sc Sc N Al N N Al N Sc Sc N Al N N Al N Sc Sc N Al N N Al N Sc Sc N Al N N Al N Sc Sc N Al N N Al N Sc Sc N Al N N Al N Sc Sc N Al N N Al N Sc Sc N Al N N Al N Sc Cl K K Pt Cl Cl Cl Cl K K Pt Cl Cl Cl Cl K K Pt Cl Cl Cl Cl K K Pt Cl Cl Cl Cl K K Pt Cl Cl Cl Cl K K Pt Cl Cl Cl", "substrate_atoms": 128, "positions_from_the_learned_potential_A": [[-3.33, 4.9, 7.53], [3.32, 2.86, 7.56], [-1.67, 7.37, 8.4], [-1.67, 5.45, 8.54], [-1.67, 7.9, 10.21], [4.98, 4.84, 10.33], [-3.33, 5.24, 11.24], [3.32, 2.47, 11.28], [-3.32, 4.94, 13.35], [3.32, 2.77, 13.4], [-1.66, 7.31, 14.33], [-1.66, 5.43, 14.45], [-1.66, 7.9, 16.1], [4.98, 4.84, 16.22], [-3.32, 5.24, 17.14], [3.32, 2.47, 17.19], [-3.32, 4.94, 19.27], [3.32, 2.77, 19.32], [-1.66, 7.31, 20.24], [-1.66, 5.43, 20.36], [-1.66, 7.9, 22.01], [4.98, 4.84, 22.13], [-3.32, 5.24, 23.06], [3.32, 2.47, 23.11], [-3.33, 4.94, 25.18], [3.31, 2.77, 25.22], [-1.66, 7.33, 26.14], [-1.66, 5.45, 26.21], [-1.65, 7.89, 27.94], [4.96, 4.89, 28.09], [-3.32, 5.28, 28.84], [-3.33, 7.31, 29.0], [-0.01, 9.84, 7.53], [-0.01, 2.86, 7.56], [1.65, 2.43, 8.4], [-4.99, 5.45, 8.54], [1.66, 2.97, 10.21], [1.66, 4.84, 10.33], [-0.0, 0.31, 11.24], [-0.0, 2.47, 11.28], [0.0, 0.0, 13.35], [0.0, 2.77, 13.4], [1.66, 2.38, 14.33], [-4.98, 5.43, 14.45], [1.66, 2.96, 16.1], [1.66, 4.84, 16.22], [0.0, 0.31, 17.14], [-0.0, 2.47, 17.19], [0.0, 0.0, 19.27], [0.0, 2.77, 19.32], [1.66, 2.38, 20.24], [-4.98, 5.43, 20.36], [1.66, 2.96, 22.01], [1.66, 4.84, 22.13], [0.0, 0.31, 23.06], [-0.0, 2.47, 23.11], [0.0, 0.0, 25.18], [0.01, 2.76, 25.21], [1.66, 2.37, 26.15], [-5.0, 5.42, 26.26], [1.69, 2.97, 27.92], [1.73, 4.88, 28.03], [-0.01, 0.49, 28.94], [-0.02, 2.77, 29.06], [-0.01, 4.9, 7.53], [-0.01, 7.8, 7.56], [1.65, 7.37, 8.4], [1.65, 5.45, 8.54], [1.66, 7.9, 10.21], [-4.99, 4.84, 10.33], [-0.0, 5.24, 11.24], [-0.0, 7.41, 11.28], [-0.0, 4.94, 13.35], [-0.0, 7.71, 13.4], [1.66, 7.31, 14.33], [1.66, 5.43, 14.45], [1.66, 7.9, 16.1], [-4.98, 4.84, 16.22], [0.0, 5.24, 17.14], [0.0, 7.4, 17.19], [-0.0, 4.94, 19.27], [-0.0, 7.71, 19.32], [1.66, 7.31, 20.24], [1.66, 5.43, 20.36], [1.66, 7.9, 22.01], [-4.98, 4.84, 22.13], [0.0, 5.24, 23.06], [0.0, 7.4, 23.11], [0.01, 4.94, 25.18], [0.01, 7.71, 25.22], [1.66, 7.32, 26.16], [1.67, 5.45, 26.24], [1.62, 7.91, 27.96], [-4.99, 4.88, 28.06], [0.01, 5.16, 28.86], [-0.02, 7.22, 28.95], [3.32, 4.9, 7.53], [-3.33, 2.86, 7.56], [-1.67, 2.43, 8.4], [4.98, 5.45, 8.54], [-1.67, 2.97, 10.21], [-1.67, 4.84, 10.33], [3.32, 5.24, 11.24], [-3.33, 2.47, 11.28], [3.32, 4.94, 13.35], [-3.32, 2.77, 13.4], [-1.66, 2.38, 14.33], [4.98, 5.43, 14.45], [-1.66, 2.96, 16.1], [-1.66, 4.84, 16.22], [3.32, 5.24, 17.14], [-3.32, 2.47, 17.19], [3.32, 4.94, 19.27], [-3.32, 2.77, 19.32], [-1.66, 2.38, 20.24], [4.98, 5.43, 20.36], [-1.66, 2.96, 22.01], [-1.66, 4.84, 22.13], [3.32, 5.24, 23.06], [-3.32, 2.47, 23.11], [3.33, 4.94, 25.18], [-3.32, 2.77, 25.22], [-1.65, 2.36, 26.13], [5.0, 5.42, 26.27], [-1.65, 2.98, 27.87], [-1.69, 4.88, 27.99], [3.33, 5.37, 28.92], [-3.27, 2.54, 28.98], [-6.21, 5.01, 48.47], [1.84, 2.43, 47.05], [1.85, 7.6, 47.05], [5.21, 5.01, 47.11], [-1.46, 7.63, 47.13], [-1.45, 2.4, 47.12], [3.28, 5.02, 45.81], [-3.52, 5.01, 45.37], [-2.07, 7.51, 44.02], [-2.07, 2.53, 44.02], [-5.38, 5.01, 43.99], [1.25, 7.63, 44.0], [1.26, 2.4, 43.99], [6.04, 5.02, 42.61], [-0.85, 5.02, 42.32], [0.62, 7.48, 40.92], [0.61, 2.55, 40.92], [-2.71, 5.02, 40.92], [-2.73, 2.7, 40.94], [-2.68, 7.33, 40.91], [-4.57, 5.02, 39.54], [1.83, 5.02, 39.24], [-3.35, 2.55, 37.84], [3.29, 2.55, 37.85], [-0.03, 5.02, 37.84], [-0.06, 2.7, 37.86], [-0.01, 7.33, 37.83], [-1.89, 5.02, 36.46], [4.5, 5.02, 36.16], [-0.52, 2.53, 34.82], [-0.51, 7.49, 34.87], [2.65, 5.03, 34.78], [2.73, 2.7, 34.71], [2.72, 7.35, 34.71], [0.74, 5.04, 33.42], [-6.22, 4.96, 33.35], [3.26, 5.17, 31.67], [-3.26, 5.05, 32.84], [0.22, 0.18, 30.96], [-1.07, 8.09, 31.15], [1.56, 2.13, 31.13], [-1.93, 2.89, 31.18]], "relaxed_positions_A": [[-3.33, 4.9, 7.53], [3.32, 2.86, 7.56], [-1.67, 7.37, 8.4], [-1.67, 5.45, 8.54], [-1.67, 7.9, 10.21], [4.98, 4.84, 10.33], [-3.33, 5.24, 11.24], [3.32, 2.47, 11.28], [-3.32, 4.94, 13.35], [3.32, 2.77, 13.4], [-1.66, 7.31, 14.33], [-1.66, 5.43, 14.45], [-1.66, 7.9, 16.1], [4.98, 4.84, 16.22], [-3.32, 5.24, 17.14], [3.32, 2.47, 17.19], [-3.32, 4.94, 19.27], [3.32, 2.77, 19.32], [-1.66, 7.31, 20.24], [-1.66, 5.43, 20.36], [-1.66, 7.9, 22.01], [4.98, 4.84, 22.13], [-3.32, 5.24, 23.06], [3.32, 2.47, 23.11], [-3.33, 4.94, 25.18], [3.31, 2.78, 25.22], [-1.67, 7.32, 26.14], [-1.67, 5.44, 26.23], [-1.66, 7.88, 27.94], [4.96, 4.87, 28.09], [-3.32, 5.3, 28.91], [-3.35, 7.34, 28.98], [-0.01, 9.84, 7.53], [-0.01, 2.86, 7.56], [1.65, 2.43, 8.4], [-4.99, 5.45, 8.54], [1.66, 2.97, 10.21], [1.66, 4.84, 10.33], [-0.0, 0.31, 11.24], [-0.0, 2.47, 11.28], [0.0, 0.0, 13.35], [0.0, 2.77, 13.4], [1.66, 2.38, 14.33], [-4.98, 5.43, 14.45], [1.66, 2.96, 16.1], [1.66, 4.84, 16.22], [0.0, 0.31, 17.14], [0.0, 2.47, 17.19], [0.0, 0.0, 19.27], [0.0, 2.77, 19.32], [1.66, 2.38, 20.24], [-4.98, 5.43, 20.36], [1.66, 2.96, 22.01], [1.66, 4.84, 22.13], [0.0, 0.31, 23.06], [0.0, 2.47, 23.11], [-0.0, -0.0, 25.18], [-0.0, 2.77, 25.22], [1.65, 2.36, 26.14], [-5.0, 5.41, 26.28], [1.67, 2.97, 27.91], [1.71, 4.87, 28.03], [-0.01, 0.47, 28.96], [-0.02, 2.75, 29.02], [-0.01, 4.9, 7.53], [-0.01, 7.8, 7.56], [1.65, 7.37, 8.4], [1.65, 5.45, 8.54], [1.66, 7.9, 10.21], [-4.99, 4.84, 10.33], [-0.0, 5.24, 11.24], [-0.0, 7.41, 11.28], [0.0, 4.94, 13.35], [0.0, 7.71, 13.4], [1.66, 7.31, 14.33], [1.66, 5.43, 14.45], [1.66, 7.9, 16.1], [-4.98, 4.84, 16.22], [0.0, 5.24, 17.14], [0.0, 7.4, 17.19], [0.0, 4.94, 19.27], [0.0, 7.71, 19.32], [1.66, 7.31, 20.24], [1.66, 5.43, 20.36], [1.66, 7.9, 22.01], [-4.98, 4.84, 22.13], [0.0, 5.24, 23.06], [0.0, 7.4, 23.11], [0.0, 4.94, 25.18], [0.0, 7.72, 25.23], [1.66, 7.32, 26.16], [1.67, 5.45, 26.25], [1.63, 7.89, 27.98], [-4.98, 4.87, 28.08], [-0.0, 5.17, 28.87], [-0.03, 7.22, 28.96], [3.32, 4.9, 7.53], [-3.33, 2.86, 7.56], [-1.67, 2.43, 8.4], [4.98, 5.45, 8.54], [-1.67, 2.97, 10.21], [-1.67, 4.84, 10.33], [3.32, 5.24, 11.24], [-3.33, 2.47, 11.28], [3.32, 4.94, 13.35], [-3.32, 2.77, 13.4], [-1.66, 2.38, 14.33], [4.98, 5.43, 14.45], [-1.66, 2.96, 16.1], [-1.66, 4.84, 16.22], [3.32, 5.24, 17.14], [-3.32, 2.47, 17.19], [3.32, 4.94, 19.27], [-3.32, 2.77, 19.32], [-1.66, 2.38, 20.24], [4.98, 5.43, 20.36], [-1.66, 2.96, 22.01], [-1.66, 4.84, 22.13], [3.32, 5.24, 23.06], [-3.32, 2.47, 23.11], [3.33, 4.94, 25.18], [-3.32, 2.78, 25.23], [-1.66, 2.36, 26.13], [4.99, 5.42, 26.29], [-1.68, 2.97, 27.88], [-1.71, 4.87, 28.01], [3.32, 5.32, 28.94], [-3.28, 2.48, 28.99], [-6.15, 5.01, 48.44], [1.9, 2.42, 47.02], [1.9, 7.59, 47.03], [5.27, 5.01, 47.08], [-1.4, 7.62, 47.1], [-1.39, 2.4, 47.1], [3.34, 5.02, 45.78], [-3.46, 5.01, 45.34], [-2.01, 7.5, 43.99], [-2.01, 2.53, 43.99], [-5.32, 5.01, 43.96], [1.31, 7.63, 43.97], [1.32, 2.4, 43.96], [6.1, 5.02, 42.59], [-0.79, 5.02, 42.29], [0.67, 7.48, 40.9], [0.67, 2.55, 40.9], [-2.65, 5.02, 40.89], [-2.67, 2.7, 40.91], [-2.62, 7.33, 40.88], [-4.51, 5.02, 39.51], [1.89, 5.02, 39.21], [-3.29, 2.55, 37.82], [3.35, 2.55, 37.82], [0.03, 5.02, 37.81], [0.0, 2.7, 37.83], [0.05, 7.33, 37.8], [-1.84, 5.02, 36.43], [4.56, 5.02, 36.13], [-0.57, 2.51, 34.63], [-0.52, 7.52, 34.79], [2.66, 5.03, 34.82], [2.74, 2.71, 34.72], [2.71, 7.33, 34.77], [0.75, 5.05, 33.49], [-6.06, 4.96, 33.38], [3.19, 5.07, 31.65], [-3.19, 5.17, 32.27], [0.25, 0.2, 30.98], [-1.03, 8.11, 31.18], [1.51, 2.22, 31.13], [-1.96, 2.74, 31.24]], "largest_force_eV_per_A": 0.066}, "notes_on_the_results": {"warnings": ["K₂PtCl₄'s bare levels, and so the dipole, are those of its partly filled plane, and may be far from a real surface's. So may the line-up, where the crystals hardly bond.", "The joined cell has rearranged, moving an atom of Cl in K₂PtCl₄ by 3.1 Å, and another search could end elsewhere.", "The crystals have begun to react or mix, and the values include that. These atoms have lost at least half of their shortest bonds to their own crystal, and are bonded to the other: 1 Cl of K₂PtCl₄ (from Pt to Sc)."]}, "run_times": ["structure search with the learned potential PET-MAD and D3 (170 atoms): 417 s on 16 vCPUs (AMD EPYC).", "r²SCAN+rVV10 potentials and edges of a bulk crystal in our DFT code, 2 runs (7 to 8 atoms): 4 to 5 s each on 16 vCPUs (AMD EPYC).", "HSE06 band edges of a bulk crystal in our DFT code, 2 runs (7 to 8 atoms): 5 to 10 s each on 16 vCPUs (AMD EPYC, Intel Xeon).", "r²SCAN+rVV10 relaxation of a slab in our DFT code, 3 runs (42 to 170 atoms): 33 to 397 s each on 16 vCPUs (AMD EPYC).", "r²SCAN+rVV10 single point of a slab in our DFT code, 3 runs (42 to 170 atoms): 33 to 452 s each on 16 vCPUs (AMD EPYC, Intel Xeon)."]}